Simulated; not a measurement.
{"formula": "HfPd6Au2", "space_group": "P4_2/mnm", "property": "Bader charges", "method": {"name": "r²SCAN, with Bader's analysis of the density", "program": "our DFT code", "known_error": "In our tests on over 100 crystals, our DFT code's and VASP's mean charges of an element differed by 0.01 e in the median, and by about 0.3 e at most, in perchlorates, where our DFT code's match a calculation with all the electrons."}, "notes": ["Sites are numbered by element in the order of the structure's list, and are given only where an element's atoms differ by 0.05 e or more.", "A Bader charge is not an oxidation state: in a salt it's usually smaller, and in an alloy it also counts how the atoms share the space.", "Our own script averages the atoms' charges, and gives any maximum of the density on a bond between two like atoms of a non-metal or metalloid to those atoms.", "Electrons between the atoms, as in an electride, count as an atom's unless the density has a maximum there.", "The values leave out spin–orbit coupling."], "structure": {"cell": {"a": 8.366, "c": 4.082}, "sites": [["Hf", "2a", 0, 0, 0], ["Pd", "4f", 0.3401, 0.3401, 0], ["Pd", "8i", 0.0045, 0.3305, 0], ["Au", "4g", 0.3273, 0.6727, 0]], "relaxed_in": "r²SCAN", "starting_structure": "a guess, made by putting other elements into another crystal's structure, and relaxing or resizing it with learned potentials"}, "values": {"mean_charges_e": {"Hf": 1.93, "Pd": -0.19, "Au": -0.4}, "charges_of_unlike_sites_e": {"Pd1": -0.25, "Pd2": -0.16}, "mean_basin_volumes_Å3": {"Hf": 12.0, "Pd": 15.9, "Au": 17.9}}, "ground_state": {"method": "r²SCAN", "program": "our DFT code", "energy_above_hull_meV_per_atom": 0, "magnetic_order": "none"}, "run_times": {"this_property": ["Our DFT code, r²SCAN single point with Bader charges (18 atoms, 300 k-points): 98 s on 4 vCPUs (Intel Xeon)."]}}